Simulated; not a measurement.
{"formula": "Li3BaTcN3", "space_group": "R-3", "property": "orbital make-up of the electronic states", "method": {"name": "r²SCAN, with Löwdin's projections of the states", "program": "our DFT code", "known_error": "In our tests on 61 crystals, our DFT code and VASP agreed within 0.05 eV on a centre and 1 point on a share nine times in ten, but another choice of orbitals often changes a share by 10 to 60% of itself, and typically moves a centre by 0.1 eV, or by 0.3 for an early metal's d and 0.7 for a metal's p."}, "notes": ["Our DFT code projects the states on free atoms' orbitals, made orthogonal by Löwdin's method, and our own script averages over energy, so counts and shares are approximate.", "A shell's centre is the mean energy of the middle 80% of its filled states, over all its element's atoms, and its marks are the means around their 10% and 90% points. Its count includes its share of the bonds, so a formally empty shell has one too.", "What a shell has below the lowest energy that is counted, as in the 2s bands of N, O and F, is left out, so its count can be short.", "Energies are from the valence-band top, and states are counted down to −12 eV, or −17 for Ba 5p. A shell may have gaps between its marks, so its centre is a mean and needn't be a level. Weight in a distant band can pull a mark far out, and the centre too.", "The shares of the highest filled and the lowest empty state are means over any states that are degenerate with them. Those within 0.3 eV can differ, since a flatter band nearby can outweigh that state.", "The rest of the states lies in shells that aren't named, such as most elements' outer s, or in no orbital, as between the atoms. Most metals' empty p shells aren't projected on, so their neighbours' counts and shares take in part of that weight.", "The empty d shell of Ba is projected on for the shares, and not for the counts.", "The d shell of Ba is wide enough to take in part of the neighbours' states, so its weight in the filled states can be too high.", "These states are calculated without spin–orbit coupling, which would split Ba 5p."], "structure": {"cell": {"a": 5.97, "c": 19.893}, "sites": [["Li", "18f", 0.0258, 0.3915, 0.3676], ["Ba", "6c", 0, 0, 0.163], ["Tc", "6c", 0, 0, 0.4375], ["N", "18f", 0.0045, 0.2956, 0.5959]], "relaxed_in": "r²SCAN", "starting_structure": "a guess, made by putting other elements into a structure that a learned potential had relaxed, and scaling its cell"}, "values": {"filled_shells": {"Ba 5p": {"electrons_per_atom": 5.9, "centre_eV": -13.17, "lower_mark_eV": -15.1, "upper_mark_eV": -12.0}, "Tc 4d": {"electrons_per_atom": 5.2, "centre_eV": -4.37, "lower_mark_eV": -5.4, "upper_mark_eV": -0.9}, "N 2p": {"electrons_per_atom": 4.4, "centre_eV": -3.53, "lower_mark_eV": -5.2, "upper_mark_eV": -1.5}}, "shares_within_0.3_eV_of_the_valence_band_top_percent": {"N 2p": 50, "Tc 4d": 30, "Ba 5d": 12, "the rest": 8}, "shares_within_0.3_eV_of_the_conduction_band_bottom_percent": {"Tc 4d": 48, "N 2p": 31, "Ba 5d": 11, "the rest": 10}, "shares_of_the_highest_filled_state_percent": {"N 2p": 53, "Tc 4d": 33, "Ba 5d": 7, "the rest": 8}, "shares_of_the_lowest_empty_state_percent": {"Tc 4d": 50, "N 2p": 28, "Ba 5d": 14, "the rest": 8}}, "ground_state": {"method": "r²SCAN", "program": "our DFT code", "energy_above_hull_meV_per_atom": 0, "magnetic_order": "none"}, "notes_on_the_results": {"notes": ["The highest energy at which Ba 5p holds most of the states is −12.41 eV, and the next band begins 6.80 eV above that.", "The remaining notes are on the crystal's structure and ground state.", "At its size, the gap in r²SCAN is typically 20 to 40% too narrow, by our tests, and can be under half the real one."]}, "run_times": {"this_property": ["Our DFT code, r²SCAN single point with density of states, 2 runs (16 atoms, 6×6×6 k-mesh, 11×11×11 k-mesh for the density of states): 34 to 41 s each on 16 vCPUs (Intel Xeon).", "Of these, the runs added for the analysis of the shells (methods run: r²SCAN) used 9.1 vCPU-minutes.", "Of these, the runs added for the analysis of the band edges (methods run: r²SCAN) used 11 vCPU-minutes.", "A calculation may also rest on runs that weren't added for it."]}}